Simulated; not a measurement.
{"formula": "K4AtO5", "space_group": "I4", "property": "band gap", "method": {"name": "HSE06, without phonons or spin–orbit coupling, but for the values that name the coupling", "program": "dft", "known_error": "We have no test on such magnets, and in our tests on 44 magnetic insulators of 3d metals HSE06 missed the measured gap by 0.7 eV on average."}, "notes": ["Whether the gap is direct is judged in the zone of the magnetic cell, which is twice as large as the crystal's primitive cell and folds its bands.", "That is with the moments along c, and is only an estimate, since a magnet's band edges may be other states in the two methods.", "The remaining notes are on the crystal's structure and ground state.", "Nearly all the compounds of At from which the hull is built are copies of like elements' compounds, so a missing competing phase is likelier than usual.", "Spin–orbit coupling, left out unless a result names it, is strong in At. In our r²SCAN tests it raised four astatides' formation energies by 0.2 eV per At atom, lowered KAtF₄'s by as much, and narrowed the astatides' gaps by up to 0.9 eV.", "r²SCAN can choose the wrong magnetic order, or give one to a crystal that really has none."], "caution": "The crystal's structure or ground state is in some doubt; see the notes after the results.", "structure": {"cell": {"a": 8.215, "c": 5.515}, "sites": [["K", "8c", 0.0922, 0.3008, 0], ["At", "2a", 0, 0, 0.4741], ["O", "2a", 0, 0, 0.1203], ["O", "8c", 0.0788, 0.2389, 0.5049]], "relaxed_in": "r²SCAN", "starting_structure": "a guess, made by putting other elements into another crystal's structure, with its cell estimated from like compounds, by learned potentials and a fit to DFT's volumes"}, "values": {"band_gap_eV": 1.68, "gap_type": "indirect", "least_direct_gap_eV": 1.78, "band_gap_with_spin_orbit_eV": 1.66, "sizes_of_the_largest_moments_within_atomic_spheres_μB": {"O": 0.21}}, "ground_state": {"method": "r²SCAN", "program": "dft", "energy_above_hull_meV_per_atom": 19, "band_gap_eV": 0.84, "band_gap_with_spin_orbit_eV": 0.83, "magnetic_order": "antiferromagnetic", "kind_of_order_is_decided_in_this_method": false}, "notes_on_the_results": {"notes": ["The gap with spin–orbit coupling is HSE06's, less the 0.02 eV that the coupling takes from the gap in r²SCAN on this structure.", "The coupling changes the ground state's gap by at most a third, and on average narrows its direct gaps by under a third of the least one, so the bands are taken not to be inverted by it.", "The remaining notes are on the crystal's structure and ground state.", "The magnetic order is undecided, since the lowest states are too close to rank with confidence.", "The gap depends on the order: in r²SCAN and on the same k-points, another state, with a net moment of 1.0 μB per formula unit, has a gap that is 0.35 eV narrower."]}, "run_times": {"this_property": ["HSE06 single point with band energies (20 atoms, 24 k-points, bands at 5 k-points, spin-polarised): 62 s on 16 vCPUs (AMD EPYC)."]}}